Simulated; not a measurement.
{"property": "local vibrational modes of a defect", "host": "silicon", "formula": "Si", "defect": "B on a site of Si paired with In on a site of Si", "symbol": "B_Si–In_Si", "charge": "-1", "space_group_of_the_host": "Fd-3m", "series": ["Local modes of B on a site of Si paired with another defect, in silicon", "Local modes of B_Si–In_Si in silicon, by charge", "Local modes of B_Si–In_Si(-1) across hosts"], "method": "Every value is calculated by DFT, and not measured, in the plane-wave PAW program VASP 6.6.1, and is in the meta-GGA r²SCAN unless it's under another method's name. The cell has 216 sites, on the lattice of r²SCAN in our DFT code, with one mean-value k-point, a cutoff of 500 eV and the PAW files B_GW, In_d and Si. Its charge has a uniform background, and its forces no correction for that. Each run began with a rough one in PBEsol, from neutral atoms, whose mismatch in charge can set off a BRMIX warning there. The form and spin that it starts from were the lowest at this charge in HSE06, in a search of many sites, shapes and spins in our DFT code, on an earlier build, in which this charge is stable for some Fermi levels. That leaves out states whose carrier spreads into the host's bands. Such a search misses a lower form in about 4% of cases. r²SCAN relaxed that start, and moved the light atom (B#1) by ±0.02 Å along three axes. The other force constants began as the perfect supercell's in r²SCAN, with guessed springs for new bonds. Those that a local mode needs were then calculated, by further moves along it, until at least 95% of it lay along calculated moves. That analysis is by our own code. To compare methods, r²SCAN, the screened hybrid HSE06 and the GGAs PBEsol and RPBE were each set to relax the defect in a cell of 64 sites with one k-point, and to move it there along the highest of those modes, up to three (only the highest of a degenerate set), allowing for a small change in their shape. All keep that one lattice. Each method's own would change its values. There is no dispersion term, spin–orbit coupling, temperature or zero-point expansion of the lattice.", "lab_check": "For modes of heavier atoms, r²SCAN passed a check against 45 measured lines in semiconductors, with none in an oxide. It found no mode for one. Its harmonic values of the rest were 2.0% off on average and 9% at worst, and its changes between defects in one host were 8% off, with the right sign in 269 of the 270 that were over 3%. HSE06 was about 2% off, and PBEsol and RPBE 3 to 4% too low. Over both H and heavier atoms, 45 isotope shifts were 4.6% off. Most of the measured lines were read in abstracts, reviews and tables, and no mode in a gap of the host's bands was among them.", "known_error": "In four defects in silicon, a 2×2×2 k-mesh changed the local modes in this cell by at most 1.3%. But it changed the two of H beside Pt by 6% and 25%, and H beside Ag didn't converge on it, so a defect with a deep level and a soft bond can be much further off. Harder PAW files at 950 eV changed 115 defects' modes by 0.5% on average and 7% at most. Moving every atom changed three defects' by at most 0.2%. A mode near a band's edge can count as local in one cell and not in another, and one can be missed if it's weakly localised, above all in a gap, or if it lies mostly on a displaced neighbour. Under 1,000 cm⁻¹ HSE06's values, which come from its forces, are now and then rough. ", "definitions": "A local mode here lies outside the perfect crystal's phonon bands (over 1% above their top, or in a gap and 2.5% clear of them), and has at least 30% of its kinetic energy on the light atoms and their neighbours. The defect's other atoms may have modes of their own, which are given apart, and only where they were calculated and lie over 2% above the bands. The point group is that of the atoms within about 3 Å of the defect, to 0.05 Å. Modes that it makes degenerate are given as one, at their mean, since the cell's shape and its k-points can split them, and can lower the point group too. Wavenumbers are harmonic unless they're called anharmonic, and are for each element's commonest isotope. Whether a mode shows in infrared absorption or Raman scattering isn't calculated. A light atom's force constants and own wavenumbers are with every other atom held, along its three principal axes, and aren't lines of a spectrum. Its quartiles are those of the wavenumbers among which its kinetic energy along that axis is shared once all atoms move. Inside the host's bands these are rough, since they rest mostly on the perfect crystal's force constants, and are no sharp lines. A small v is a vacancy.", "structure_in_r²SCAN": {"shape": "One B lies 0.33 Å from a 4-fold site of Si, with 3 Si at 2.04 Å and 1 In at 2.42 Å. One In lies on a 4-fold site of Si, with 1 B at 2.42 Å and 3 Si at 2.55 to 2.56 Å. Those two atoms are 2.42 Å apart.", "point_group": "C3v", "atoms_Å": {"B#1": "0.000 0.000 0.000", "Si#2": "-1.052 -1.390 1.052", "Si#3": "1.401 1.049 1.048", "Si#4": "-1.049 1.049 -1.400", "In#5": "1.402 -1.393 -1.403"}, "largest_force_left_eV/Å": 0.009}, "electrons_in_r²SCAN": {"net_spin_μB": 1, "moments_in_the_atoms'_spheres_μB": {"B#1": 0.14, "In#5": 0.08}, "least_gap_within_one_spin_at_the_k_point_eV": 0.37, "energies_of_other_net_spins_above_it_unrelaxed_with_64_sites_and_one_k_point_eV": {"3 μB": 1.17}}, "top_of_the_host's_phonon_bands_in_r²SCAN": "519 cm⁻¹, from the force constants of a perfect cell of 216 sites.", "local_modes": [{"r²SCAN_wavenumber_cm⁻¹": 660, "degeneracy": 2, "split_in_this_cell_into_cm⁻¹": [664, 656], "lies": "27% above the host's phonon bands", "shares_of_its_kinetic_energy": {"B#1": 0.79, "Si#2": 0.07, "Si#3": 0.07, "Si#4": 0.07}, "isotopes_in_r²SCAN": [{"change": "¹⁰B in place of ¹¹B at B#1", "wavenumber_cm⁻¹": 686, "shift_cm⁻¹": 25.7}], "by_method_with_64_sites_and_one_k_point_cm⁻¹": {"r²SCAN": 651, "HSE06": 663, "PBEsol": 654, "RPBE": 659}, "methods'_range_as_%_of_their_mean": 1.9}], "light_atoms_in_r²SCAN": [{"atom": "B#1", "neighbours_Å": {"Si#2": 2.036, "Si#4": 2.04, "Si#3": 2.04, "In#5": 2.424}, "principal_axes": [{"axis": "-0.42 -0.80 0.43", "force_constant_eV/Å²": 14.8, "own_wavenumber_cm⁻¹": 605, "quartiles_cm⁻¹": [660, 660, 660]}, {"axis": "0.71 0.01 0.70", "force_constant_eV/Å²": 14.4, "own_wavenumber_cm⁻¹": 597, "quartiles_cm⁻¹": [660, 660, 660]}, {"axis": "-0.56 0.61 0.56", "force_constant_eV/Å²": 7.31, "own_wavenumber_cm⁻¹": 425, "quartiles_cm⁻¹": [380, 450, 470]}]}], "bonds_by_method_with_64_sites_and_one_k_point_Å": {"mean from B#1 to Si#2, Si#4 and Si#3": {"r²SCAN": 2.044, "HSE06": 2.045, "PBEsol": 2.032, "RPBE": 2.037}}, "host_crystal": {"primitive_cell_Å": ["0.0000 2.7221 -2.7221", "-2.7221 -2.7221 0.0000", "0.0000 2.7221 2.7221"], "supercell_matrices": {"216 sites": [[-3, -6, -3], [-3, 0, 3], [-3, 0, -3]], "64 sites": [[-2, -4, -2], [-2, 0, 2], [-2, 0, -2]]}}, "run_times": ["r²SCAN relaxation, force constants and local modes, in VASP, in the main cell (216 atoms): 3,339 s on 32 vCPUs (AMD EPYC).", "r²SCAN relaxation and displacements, in VASP, in the small cell (64 atoms): 321 s on 16 vCPUs (Intel Xeon).", "HSE06 relaxation and displacements, in VASP, in the small cell (64 atoms): 524 s on 32 vCPUs (AMD EPYC).", "PBEsol relaxation and displacements, in VASP, in the small cell (64 atoms): 187 s on 16 vCPUs (AMD EPYC).", "RPBE relaxation and displacements, in VASP, in the small cell (64 atoms): 177 s on 16 vCPUs (AMD EPYC).", "r²SCAN single point at another spin, in VASP, in the small cell (64 atoms): 51 s on 16 vCPUs (AMD EPYC)."]}